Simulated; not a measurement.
{"material": "P4₂/nmc Zn₃P₂(101) on Pmc2₁ AlGaN₂(010) [wurtzite (10-10)]", "family": "junctions of semiconductors and insulators", "design": {"substrate": "AlGaN2", "film": "Zn3P2", "fit": 1}, "method": "One abrupt interface between two stoichiometric slabs in vacuum, at 0 K, with the film strained to the substrate. Indices are on the axes of each space group's standard setting. Each crystal was relaxed beforehand in r²SCAN+rVV10 in VASP. The learned potential PET-MAD ranked its faces and endings, and with D3 chose the arrangement, and but for magnetic metals and some other magnets set the film's thinning and inner displacements and each slab's far face, which DFT holds as they are. r²SCAN+rVV10 in our DFT code (PAW, 480 eV, dipole correction) relaxed up to 6 Å on each side of the interface, and the same atoms of each slab alone, for up to three pairs of endings. The values are those of the pair with the highest work of separation less the cost of its two cuts, which is the potential's less what the bare slabs gain in DFT. Band edges are those of the unstrained bulk crystals in HSE06, plus any spin–orbit shift from r²SCAN in VASP, lined up by the atoms' potentials in each slab's middle, and followed to the interface along any field there.", "check_against_measurements": {"summary": "The valence offsets were compared with published measurements on 103 pairs, whatever face was measured, and the conduction offsets on 40, many of them derived from measured gaps. They were 0.91 and 0.93 eV off (root mean square). Half of the valence offsets were within 0.38 eV, but 19 missed by over 1 eV, and the worst by 3.9 eV. Sorted afterwards, those with a face that is said to be made neutral by a partly filled plane, or with a warning of a field, did no better than predicting no change, and those with a gap of over 6 eV were about 1.2 eV off. The work and the dipole are unchecked. About a fifth of the library was added after this comparison: most of its magnets, ordered alloys and semimetals, every crystal of over 24 atoms, and those with Pr, Nd or a noble gas.", "properties": {"valence offset": {"bar": "missed, with a mean error in a change of 0.92 eV, against a bar of 0.35 and 1.76 for predicting no change", "least_change_taken_as_resolved": "0.95 eV"}, "conduction offset": {"bar": "missed, with a mean error in a change of 0.70 eV, against a bar of 0.35 and 1.42 for predicting no change", "least_change_taken_as_resolved": "0.95 eV"}}}, "warnings": ["Under this face, AlGaN₂'s ordered cell has planes with unlike shares of Ga and Al, where a random alloy's are alike. So its bare levels and the values belong to this ordering and ending, and needn't be the alloy's.", "AlGaN₂ is a small ordered cell, which stands for a crystal whose mixed atoms are usually disordered. Its gap and band edges may differ from a random one's by a few tenths of an eV.", "Only those faces of Zn₃P₂ that have small cells were tried, so it may have one of lower energy.", "Nothing tests how far the two crystals would react in time, or whether this interface could be grown. Other faces, endings or oxygen contents can give very different values."], "caution": "Some of these results are doubtful; see the notes after them.", "substrate": {"formula": "AlGaN2", "space_group": "Pmc2_1", "lattice_lengths_A": [3.141, 5.435, 5.088], "face": "(010)", "cells_in_the_ending": 1, "outer_planes_before_relaxing": "GaN, AlN at 0.9 Å, AlN at 2.7 Å", "on_the_relaxed_bare_face": "each element's outermost atom lies at a depth of 0.0 Å for N, 0.2 Å for Ga and 0.8 Å for Al", "hse06_gap_eV": 4.39, "r2scan_rvv10_gap_without_spin_orbit_coupling_eV": 3.55, "spin_orbit_coupling_included": true, "bare_ionisation_energy_eV": 6.84, "bare_electron_affinity_eV": 2.45}, "film": {"formula": "Zn3P2", "space_group": "P4_2/nmc", "lattice_lengths_A": [7.996, 7.996, 11.306], "face": "(101)", "cells_in_the_ending": 1, "outer_planes_before_relaxing": "Zn₅, P₈ at 1.0 Å, Zn₄ at 1.6 Å, Zn₃ at 1.9 Å", "on_the_relaxed_bare_face": "each element's outermost atom lies at a depth of 0.0 Å for Zn and 0.3 Å for P", "note": "The lattice lengths are the unstrained crystal's, and the bare levels the strained film's.", "hse06_gap_eV": 1.17, "r2scan_rvv10_gap_without_spin_orbit_coupling_eV": 0.67, "spin_orbit_coupling_included": true, "bare_ionisation_energy_eV": 4.5, "bare_electron_affinity_eV": 3.33}, "fit": "1 cell of Zn₃P₂(101) on 7 of AlGaN₂(010), with [010] along [201], in 111.9 Å² and 384 atoms; the film is strained by +4.0% and −2.8% in the plane and −0.2% along its normal", "values": {"valence_offset_eV": 2.41, "conduction_offset_eV": -0.8, "work_of_separation_J_per_m2": 1.31, "shortest_distance_across_A": 2.01, "interface_dipole_eV": 0.08, "alignment": "straddling (type I), with the lower conduction edge in Zn₃P₂ and the higher valence edge in Zn₃P₂"}, "standard_errors": {}, "definitions": {"valence_offset_eV": "The film's valence edge less the substrate's.", "conduction_offset_eV": "The film's conduction edge less the substrate's.", "work_of_separation_J_per_m2": "The energy to part the interface into two relaxed slabs, with the film still strained.", "shortest_distance_across_A": "The shortest distance between an atom of the substrate and one of the film.", "interface_dipole_eV": "How far joining raises the film's levels against the substrate's, from where a common vacuum level puts them."}, "search": ["the learned potential PET-MAD, with D3's dispersion, relaxed 32 placings of 2 pairs of endings, and has a work of separation of 1.41 J/m² for this one", "AlGaN₂ ends, before relaxing and in one cell of its face, in GaN, AlN at 0.9 Å, AlN at 2.7 Å", "Zn₃P₂ ends, before relaxing and in one cell of its face, in Zn₅, P₈ at 1.0 Å, Zn₄ at 1.6 Å, Zn₃ at 1.9 Å", "AlGaN₂'s indices are on its ordered cell's axes, and its (010) is the (10-10) face of its parent wurtzite"], "other_endings": ["in the same DFT with Zn₃P₂ ending in Zn₃, Zn₄ at 0.4 Å, P₈ at 1.0 Å, Zn₅ at 1.9 Å, which ranks 0.08 J/m² behind: valence offset +1.93 eV, conduction offset −1.28 eV, dipole −0.13 eV and work of separation 1.21 J/m², with a bare ionisation energy of 4.78 eV for Zn₃P₂ and Zn–N nearest across (its joined cell's furthest atom, of Zn, moved 1.25 Å; less sure, for a rearranged joined cell)"], "bonding": "shortest distance across 2.01 Å (Zn–N, the film's atom first); contacts within 1.17 times their covalent radii and 0.7 Å of both atoms' shortest: Zn–N 5.4 per nm² at 2.01–2.11 Å, P–Ga 3.6 per nm² at 2.44–2.60 Å, Zn–Ga 0.9 per nm² at 2.57 Å", "structure": {"cell_A": [[-6.283, 5.088, 0.0], [-9.424, -10.175, 0.0], [0.0, 0.0, 60.48]], "symbols": "Ga N Al N N Al N Ga Ga N Al N N Al N Ga Ga N Al N N Al N Ga Ga N Al N N Al N Ga Ga N Al N N Al N Ga Ga N Al N N Al N Ga Ga N Al N N Al N Ga Ga N Al N N Al N Ga Ga N Al N N Al N Ga Ga N Al N N Al N Ga Ga N Al N N Al N Ga Ga N Al N N Al N Ga Ga N Al N N Al N Ga Ga N Al N N Al N Ga Ga N Al N N Al N Ga Ga N Al N N Al N Ga Ga N Al N N Al N Ga Ga N Al N N Al N Ga Ga N Al N N Al N Ga Ga N Al N N Al N Ga Ga N Al N N Al N Ga Ga N Al N N Al N Ga Ga N Al N N Al N Ga Ga N Al N N Al N Ga Ga N Al N N Al N Ga Ga N Al N N Al N Ga Ga N Al N N Al N Ga Ga N Al N N Al N Ga Zn Zn Zn Zn Zn P P P P P P P P Zn Zn Zn Zn Zn Zn Zn Zn Zn Zn Zn Zn Zn Zn P P P P P P P P Zn Zn Zn Zn Zn Zn Zn Zn Zn Zn P P P P P P P P Zn Zn Zn Zn Zn Zn Zn Zn Zn Zn Zn Zn Zn Zn P P P P P P P P Zn Zn Zn Zn Zn Zn Zn Zn Zn Zn P P P P P P P P Zn Zn Zn Zn Zn Zn Zn Zn Zn Zn Zn Zn Zn Zn P P P P P P P P Zn Zn Zn Zn Zn Zn Zn Zn Zn Zn P P P P P P P P Zn Zn Zn Zn Zn Zn Zn Zn Zn Zn Zn Zn Zn Zn P P P P P P P P Zn Zn Zn Zn Zn", "substrate_atoms": 224, "positions_from_the_learned_potential_A": [[-12.57, -4.92, 7.51], [-12.57, -3.12, 7.3], [-10.99, -2.56, 8.06], [-10.99, -0.67, 8.16], [-11.0, -3.19, 9.9], [-11.0, -5.08, 9.98], [-6.28, -5.68, 10.81], [-12.57, -2.56, 10.83], [-12.57, -5.09, 12.67], [-12.57, -3.12, 12.7], [-11.0, -2.54, 13.57], [-11.0, -0.66, 13.61], [-11.0, -3.2, 15.33], [-11.0, -5.09, 15.37], [-6.28, -5.67, 16.24], [-12.57, -2.54, 16.27], [-12.57, -5.09, 18.1], [-12.57, -3.12, 18.13], [-11.0, -2.54, 19.0], [-11.0, -0.66, 19.04], [-11.0, -3.2, 20.77], [-11.0, -5.09, 20.81], [-6.28, -5.67, 21.68], [-12.57, -2.54, 21.71], [-12.56, -5.09, 23.54], [-12.56, -3.13, 23.59], [-10.97, -2.54, 24.42], [-10.98, -0.65, 24.4], [-10.99, -3.22, 26.24], [-10.97, -5.11, 26.3], [-6.27, -5.64, 26.9], [-12.57, -2.38, 26.85], [-9.42, -4.92, 7.51], [-9.42, -3.12, 7.3], [-7.85, -2.56, 8.06], [-7.85, -0.67, 8.16], [-7.85, -3.19, 9.9], [-7.85, -5.08, 9.98], [-9.42, -0.59, 10.81], [-9.42, -2.56, 10.83], [-9.42, -5.09, 12.67], [-9.42, -3.12, 12.7], [-7.85, -2.54, 13.57], [-7.85, -0.66, 13.61], [-7.85, -3.2, 15.33], [-7.85, -5.09, 15.37], [-9.42, -0.58, 16.24], [-9.42, -2.54, 16.27], [-9.42, -5.09, 18.1], [-9.42, -3.12, 18.13], [-7.85, -2.54, 19.0], [-7.85, -0.66, 19.04], [-7.85, -3.2, 20.77], [-7.85, -5.09, 20.81], [-9.42, -0.58, 21.68], [-9.42, -2.54, 21.71], [-9.43, -5.08, 23.52], [-9.41, -3.12, 23.59], [-7.85, -2.51, 24.47], [-7.87, -0.62, 24.51], [-7.84, -3.15, 26.29], [-7.84, -5.04, 26.19], [-9.53, -0.61, 27.1], [-9.44, -2.54, 27.21], [-9.42, 0.17, 7.51], [-3.14, -3.12, 7.3], [-7.85, 2.53, 8.06], [-1.57, -0.67, 8.16], [-7.85, 1.89, 9.9], [-7.85, 0.01, 9.98], [-3.14, -0.59, 10.81], [-3.14, -2.56, 10.83], [-9.42, 0.0, 12.67], [-3.14, -3.12, 12.7], [-7.85, 2.54, 13.57], [-1.57, -0.66, 13.61], [-7.85, 1.89, 15.33], [-7.85, 0.0, 15.37], [-3.14, -0.58, 16.24], [-3.14, -2.54, 16.27], [-9.42, 0.0, 18.1], [-3.14, -3.12, 18.13], [-7.85, 2.54, 19.0], [-1.57, -0.66, 19.04], [-7.85, 1.89, 20.77], [-7.85, 0.0, 20.81], [-3.14, -0.58, 21.68], [-3.14, -2.54, 21.71], [-9.41, 0.0, 23.51], [-3.13, -3.12, 23.59], [-7.83, 2.54, 24.44], [-1.57, -0.66, 24.49], [-7.82, 1.91, 26.31], [-7.92, -0.01, 26.31], [-3.18, -0.53, 27.07], [-3.14, -2.4, 26.91], [-6.28, -4.92, 7.51], [-6.28, -3.12, 7.3], [-4.71, -2.56, 8.06], [-4.71, -0.67, 8.16], [-4.71, -3.19, 9.9], [-4.71, -5.08, 9.98], [-6.28, -0.59, 10.81], [-6.28, -2.56, 10.83], [-6.28, -5.09, 12.67], [-6.28, -3.12, 12.7], [-4.71, -2.54, 13.57], [-4.71, -0.66, 13.61], [-4.71, -3.2, 15.33], [-4.71, -5.09, 15.37], [-6.28, -0.58, 16.24], [-6.28, -2.54, 16.27], [-6.28, -5.09, 18.1], [-6.28, -3.12, 18.13], [-4.71, -2.54, 19.0], [-4.71, -0.66, 19.04], [-4.71, -3.2, 20.77], [-4.71, -5.09, 20.81], [-6.28, -0.58, 21.68], [-6.28, -2.54, 21.71], [-6.3, -5.09, 23.51], [-6.3, -3.12, 23.58], [-4.72, -2.53, 24.39], [-4.72, -0.66, 24.44], [-4.7, -3.18, 26.2], [-4.72, -5.08, 26.14], [-6.32, -0.56, 27.07], [-6.25, -2.48, 27.18], [-6.28, 0.17, 7.51], [-6.28, 1.96, 7.3], [-4.71, 2.53, 8.06], [-14.14, -5.75, 8.16], [-4.71, 1.89, 9.9], [-4.71, 0.01, 9.98], [-6.28, 4.5, 10.81], [-6.28, 2.53, 10.83], [-6.28, 0.0, 12.67], [-6.28, 1.96, 12.7], [-4.71, 2.54, 13.57], [-14.14, -5.74, 13.61], [-4.71, 1.89, 15.33], [-4.71, 0.0, 15.37], [-6.28, 4.51, 16.24], [-6.28, 2.55, 16.27], [-6.28, 0.0, 18.1], [-6.28, 1.96, 18.13], [-4.71, 2.54, 19.0], [-14.14, -5.74, 19.04], [-4.71, 1.89, 20.77], [-4.71, 0.0, 20.81], [-6.28, 4.51, 21.68], [-6.28, 2.55, 21.71], [-6.3, -0.01, 23.53], [-6.3, 1.95, 23.55], [-4.73, 2.56, 24.36], [-14.13, -5.73, 24.49], [-4.76, 1.87, 26.09], [-4.78, -0.0, 26.19], [-6.27, 4.53, 27.15], [-6.19, 2.58, 27.22], [-3.14, 0.17, 7.51], [-3.14, 1.96, 7.3], [-10.99, -7.64, 8.06], [-10.99, -5.75, 8.16], [-11.0, -8.28, 9.9], [-1.57, 0.01, 9.98], [-12.57, -5.68, 10.81], [-3.14, 2.53, 10.83], [-3.14, 0.0, 12.67], [-3.14, 1.96, 12.7], [-11.0, -7.63, 13.57], [-11.0, -5.74, 13.61], [-11.0, -8.29, 15.33], [-1.57, 0.0, 15.37], [-12.57, -5.67, 16.24], [-12.57, -7.63, 16.27], [-3.14, 0.0, 18.1], [-3.14, 1.96, 18.13], [-11.0, -7.63, 19.0], [-11.0, -5.74, 19.04], [-11.0, -8.29, 20.77], [-1.57, 0.0, 20.81], [-12.57, -5.67, 21.68], [-12.57, -7.63, 21.71], [-3.14, -0.01, 23.53], [-3.13, 1.96, 23.57], [-10.97, -7.62, 24.39], [-10.99, -5.73, 24.49], [-10.96, -8.31, 26.18], [-1.54, -0.02, 26.25], [-12.54, -5.78, 27.08], [-3.17, 2.55, 26.78], [-9.42, -10.01, 7.51], [-9.42, -8.21, 7.3], [-7.85, -7.64, 8.06], [-7.85, -5.75, 8.16], [-7.85, -8.28, 9.9], [-14.14, -5.08, 9.98], [-9.42, -5.68, 10.81], [-9.42, -7.65, 10.83], [-9.42, -10.17, 12.67], [-9.42, -8.21, 12.7], [-7.85, -7.63, 13.57], [-7.85, -5.74, 13.61], [-7.85, -8.29, 15.33], [-14.14, -5.09, 15.37], [-9.42, -5.67, 16.24], [-9.42, -7.63, 16.27], [-9.42, -10.17, 18.1], [-9.42, -8.21, 18.13], [-7.85, -7.63, 19.0], [-7.85, -5.74, 19.04], [-7.85, -8.29, 20.77], [-14.14, -5.09, 20.81], [-9.42, -5.67, 21.68], [-9.42, -7.63, 21.71], [-6.28, 5.08, 23.53], [-9.42, -8.23, 23.56], [-7.87, -7.62, 24.42], [-7.87, -5.73, 24.43], [-7.88, -8.3, 26.25], [-14.11, -5.11, 26.29], [-9.35, -5.65, 27.08], [-9.46, -7.55, 27.1], [-4.94, -4.14, 53.03], [-11.96, -2.91, 52.99], [-8.97, -5.34, 53.11], [-12.83, -6.67, 53.18], [-8.21, -1.73, 52.87], [-8.06, -7.57, 52.88], [-11.23, -5.07, 52.86], [-3.35, -2.46, 52.65], [-2.61, 1.35, 52.63], [-7.25, -3.84, 52.69], [-10.47, -1.19, 52.7], [-5.71, 3.86, 52.63], [-6.57, -0.02, 52.68], [-1.74, -0.78, 52.98], [-5.01, 1.62, 52.11], [-8.37, 0.99, 51.64], [-5.21, -1.55, 51.63], [-10.22, -7.61, 51.67], [-14.18, -4.43, 51.57], [-6.92, -6.08, 51.48], [-11.12, -4.98, 50.46], [-7.46, -3.54, 50.25], [-10.18, -1.34, 50.33], [-5.99, 3.6, 50.2], [-2.85, 1.07, 50.21], [-3.31, -2.4, 49.92], [-6.55, 0.04, 49.81], [-1.74, -0.76, 49.37], [-5.73, -2.16, 49.37], [-10.42, -7.17, 49.37], [-13.48, -4.7, 49.37], [-8.94, 0.44, 49.36], [-6.49, -5.95, 49.27], [-4.94, 1.71, 49.34], [-9.68, -3.43, 49.4], [-9.34, -9.1, 48.48], [-5.01, -4.42, 48.43], [-12.24, -2.96, 48.41], [-8.71, -5.8, 48.47], [-12.55, -6.65, 48.4], [-1.89, -1.02, 47.08], [-9.43, -3.23, 47.05], [-8.48, 0.38, 47.08], [-5.73, -1.86, 47.02], [-5.12, 1.44, 47.01], [-4.85, -4.23, 46.13], [-7.96, -1.68, 46.15], [-9.56, -9.3, 46.14], [-8.82, -5.5, 46.09], [-4.01, -0.45, 46.09], [-7.25, 2.14, 46.1], [-11.87, -3.01, 46.08], [-12.76, -6.84, 46.07], [-7.94, -7.66, 45.64], [-11.16, -5.2, 45.56], [-5.51, 3.96, 45.45], [-2.32, 1.36, 45.43], [-7.08, -4.07, 45.26], [-10.61, -1.2, 45.21], [-3.42, -2.71, 45.12], [-7.88, -1.56, 43.84], [-4.22, -0.2, 43.71], [-6.97, 2.02, 43.76], [-12.08, -3.14, 43.52], [-8.98, -5.64, 43.53], [-9.56, -9.25, 43.41], [-12.79, -6.79, 43.33], [-7.96, -7.61, 42.89], [-2.48, 1.23, 42.88], [-7.29, -3.82, 42.88], [-10.34, -1.33, 42.87], [-5.71, 3.82, 42.89], [-3.33, -2.59, 42.82], [-11.17, -5.15, 42.83], [-6.44, -0.05, 42.83], [-6.19, -5.71, 41.96], [-1.87, -1.03, 41.92], [-9.1, 0.43, 41.89], [-5.57, -2.41, 41.96], [-9.41, -3.26, 41.88], [-8.17, -7.8, 40.57], [-6.29, 0.16, 40.53], [-5.34, 3.78, 40.56], [-2.59, 1.53, 40.5], [-11.4, -5.35, 40.49], [-1.71, -0.83, 39.61], [-4.82, 1.71, 39.63], [-6.42, -5.91, 39.62], [-5.68, -2.11, 39.58], [-10.29, -7.24, 39.57], [-13.53, -4.64, 39.58], [-8.73, 0.38, 39.56], [-9.62, -3.45, 39.56], [-4.79, -4.26, 39.12], [-8.02, -1.81, 39.05], [-11.79, -2.83, 38.94], [-8.61, -5.42, 38.92], [-3.93, -0.67, 38.74], [-7.47, 2.19, 38.7], [-9.7, -9.49, 38.61], [-4.74, 1.84, 37.32], [-10.51, -6.98, 37.2], [-13.25, -4.77, 37.24], [-8.93, 0.25, 37.0], [-5.84, -2.25, 37.02], [-6.42, -5.86, 36.89], [-9.65, -3.4, 36.82], [-4.82, -4.22, 36.38], [-8.76, -5.55, 36.36], [-4.15, -0.42, 36.37], [-7.2, 2.07, 36.35], [-12.0, -2.96, 36.37], [-9.61, -9.37, 36.3], [-8.02, -1.76, 36.31], [-12.72, -6.83, 36.32], [-3.05, -2.32, 35.45], [-8.15, -7.81, 35.4], [-5.96, 3.82, 35.38], [-2.42, 0.98, 35.44], [-6.27, 0.14, 35.37], [-5.03, -4.41, 34.05], [-11.62, -3.01, 34.04], [-8.87, -5.25, 33.98], [-12.57, -6.62, 34.02], [-8.26, -1.95, 33.98], [-7.98, -7.56, 33.1], [-11.07, -5.09, 33.05], [-3.31, -2.64, 33.16], [-2.45, 1.34, 33.12], [-7.18, -3.83, 33.02], [-10.38, -1.27, 33.16], [-5.58, 3.74, 33.09], [-6.34, -0.14, 33.08], [-1.92, -0.83, 32.55], [-4.74, 1.5, 32.79], [-8.3, 0.76, 32.32], [-5.39, -2.06, 32.18], [-10.08, -7.81, 32.01], [-13.69, -4.62, 32.37], [-6.41, -6.12, 32.11], [-10.76, -5.17, 30.75], [-7.22, -3.65, 30.63], [-9.55, -1.53, 31.04], [-5.94, 3.14, 30.85], [-3.33, 0.15, 28.95], [-3.2, -2.72, 30.05], [-6.35, -0.13, 29.04], [-1.72, -0.91, 30.21], [-5.51, -2.29, 29.64], [-10.23, -7.42, 29.63], [-13.49, -4.7, 30.06], [-8.45, 0.29, 30.05], [-6.29, -5.82, 29.79], [-4.91, 1.89, 29.22], [-9.57, -3.35, 29.57], [-9.36, -9.99, 29.01], [-10.43, -0.18, 28.84], [-12.07, -2.95, 29.79], [-8.66, -5.65, 29.01], [-12.39, -6.44, 29.06]], "relaxed_positions_A": [[-12.57, -4.92, 7.51], [-12.57, -3.12, 7.3], [-10.99, -2.56, 8.06], [-10.99, -0.67, 8.16], [-11.0, -3.19, 9.9], [-11.0, -5.08, 9.98], [-6.28, -5.68, 10.81], [-12.57, -2.56, 10.83], [-12.57, -5.09, 12.67], [-12.57, -3.12, 12.7], [-11.0, -2.54, 13.57], [-11.0, -0.66, 13.61], [-11.0, -3.2, 15.33], [-11.0, -5.09, 15.37], [-6.28, -5.67, 16.24], [-12.57, -2.54, 16.27], [-12.57, -5.09, 18.1], [-12.57, -3.12, 18.13], [-11.0, -2.54, 19.0], [-11.0, -0.66, 19.04], [-11.0, -3.2, 20.77], [-11.0, -5.09, 20.81], [-6.28, -5.67, 21.68], [-12.57, -2.54, 21.71], [-12.56, -5.09, 23.55], [-12.57, -3.13, 23.58], [-10.98, -2.54, 24.43], [-10.98, -0.66, 24.39], [-11.0, -3.23, 26.24], [-10.96, -5.12, 26.31], [-6.28, -5.66, 26.87], [-12.57, -2.39, 26.92], [-9.42, -4.92, 7.51], [-9.42, -3.12, 7.3], [-7.85, -2.56, 8.06], [-7.85, -0.67, 8.16], [-7.85, -3.19, 9.9], [-7.85, -5.08, 9.98], [-9.42, -0.59, 10.81], [-9.42, -2.56, 10.83], [-9.42, -5.09, 12.67], [-9.42, -3.12, 12.7], [-7.85, -2.54, 13.57], [-7.85, -0.66, 13.61], [-7.85, -3.2, 15.33], [-7.85, -5.09, 15.37], [-9.42, -0.58, 16.24], [-9.42, -2.54, 16.27], [-9.42, -5.09, 18.1], [-9.42, -3.12, 18.13], [-7.85, -2.54, 19.0], [-7.85, -0.66, 19.04], [-7.85, -3.2, 20.77], [-7.85, -5.09, 20.81], [-9.42, -0.58, 21.68], [-9.42, -2.54, 21.71], [-9.44, -5.08, 23.53], [-9.41, -3.12, 23.58], [-7.85, -2.51, 24.48], [-7.87, -0.62, 24.5], [-7.84, -3.16, 26.28], [-7.84, -5.06, 26.2], [-9.53, -0.62, 27.1], [-9.44, -2.55, 27.22], [-9.42, 0.17, 7.51], [-3.14, -3.12, 7.3], [-7.85, 2.53, 8.06], [-1.57, -0.67, 8.16], [-7.85, 1.89, 9.9], [-7.85, 0.01, 9.98], [-3.14, -0.59, 10.81], [-3.14, -2.56, 10.83], [-9.42, 0.0, 12.67], [-3.14, -3.12, 12.7], [-7.85, 2.54, 13.57], [-1.57, -0.66, 13.61], [-7.85, 1.89, 15.33], [-7.85, 0.0, 15.37], [-3.14, -0.58, 16.24], [-3.14, -2.54, 16.27], [-9.42, 0.0, 18.1], [-3.14, -3.12, 18.13], [-7.85, 2.54, 19.0], [-1.57, -0.66, 19.04], [-7.85, 1.89, 20.77], [-7.85, 0.0, 20.81], [-3.14, -0.58, 21.68], [-3.14, -2.54, 21.71], [-9.41, 0.0, 23.52], [-3.13, -3.12, 23.57], [-7.84, 2.53, 24.45], [-1.57, -0.67, 24.48], [-7.82, 1.9, 26.31], [-7.91, -0.02, 26.32], [-3.19, -0.55, 27.07], [-3.15, -2.42, 26.95], [-6.28, -4.92, 7.51], [-6.28, -3.12, 7.3], [-4.71, -2.56, 8.06], [-4.71, -0.67, 8.16], [-4.71, -3.19, 9.9], [-4.71, -5.08, 9.98], [-6.28, -0.59, 10.81], [-6.28, -2.56, 10.83], [-6.28, -5.09, 12.67], [-6.28, -3.12, 12.7], [-4.71, -2.54, 13.57], [-4.71, -0.66, 13.61], [-4.71, -3.2, 15.33], [-4.71, -5.09, 15.37], [-6.28, -0.58, 16.24], [-6.28, -2.54, 16.27], [-6.28, -5.09, 18.1], [-6.28, -3.12, 18.13], [-4.71, -2.54, 19.0], [-4.71, -0.66, 19.04], [-4.71, -3.2, 20.77], [-4.71, -5.09, 20.81], [-6.28, -0.58, 21.68], [-6.28, -2.54, 21.71], [-6.3, -5.09, 23.53], [-6.3, -3.12, 23.57], [-4.72, -2.54, 24.4], [-4.72, -0.66, 24.43], [-4.69, -3.19, 26.18], [-4.72, -5.09, 26.15], [-6.32, -0.59, 27.05], [-6.23, -2.51, 27.2], [-6.28, 0.17, 7.51], [-6.28, 1.96, 7.3], [-4.71, 2.53, 8.06], [-14.14, -5.75, 8.16], [-4.71, 1.89, 9.9], [-4.71, 0.01, 9.98], [-6.28, 4.5, 10.81], [-6.28, 2.53, 10.83], [-6.28, 0.0, 12.67], [-6.28, 1.96, 12.7], [-4.71, 2.54, 13.57], [-14.14, -5.74, 13.61], [-4.71, 1.89, 15.33], [-4.71, 0.0, 15.37], [-6.28, 4.51, 16.24], [-6.28, 2.55, 16.27], [-6.28, 0.0, 18.1], [-6.28, 1.96, 18.13], [-4.71, 2.54, 19.0], [-14.14, -5.74, 19.04], [-4.71, 1.89, 20.77], [-4.71, 0.0, 20.81], [-6.28, 4.51, 21.68], [-6.28, 2.55, 21.71], [-6.3, -0.01, 23.54], [-6.3, 1.96, 23.55], [-4.73, 2.56, 24.36], [-14.13, -5.73, 24.49], [-4.76, 1.86, 26.08], [-4.78, -0.01, 26.2], [-6.27, 4.51, 27.14], [-6.19, 2.57, 27.23], [-3.14, 0.17, 7.51], [-3.14, 1.96, 7.3], [-10.99, -7.64, 8.06], [-10.99, -5.75, 8.16], [-11.0, -8.28, 9.9], [-1.57, 0.01, 9.98], [-12.57, -5.68, 10.81], [-3.14, 2.53, 10.83], [-3.14, 0.0, 12.67], [-3.14, 1.96, 12.7], [-11.0, -7.63, 13.57], [-11.0, -5.74, 13.61], [-11.0, -8.29, 15.33], [-1.57, 0.0, 15.37], [-12.57, -5.67, 16.24], [-12.57, -7.63, 16.27], [-3.14, 0.0, 18.1], [-3.14, 1.96, 18.13], [-11.0, -7.63, 19.0], [-11.0, -5.74, 19.04], [-11.0, -8.29, 20.77], [-1.57, 0.0, 20.81], [-12.57, -5.67, 21.68], [-12.57, -7.63, 21.71], [-3.14, -0.01, 23.54], [-3.13, 1.96, 23.55], [-10.98, -7.62, 24.41], [-10.99, -5.74, 24.49], [-10.97, -8.33, 26.19], [-1.55, -0.03, 26.27], [-12.53, -5.8, 27.08], [-3.19, 2.52, 26.84], [-9.42, -10.01, 7.51], [-9.42, -8.21, 7.3], [-7.85, -7.64, 8.06], [-7.85, -5.75, 8.16], [-7.85, -8.28, 9.9], [-14.14, -5.08, 9.98], [-9.42, -5.68, 10.81], [-9.42, -7.65, 10.83], [-9.42, -10.17, 12.67], [-9.42, -8.21, 12.7], [-7.85, -7.63, 13.57], [-7.85, -5.74, 13.61], [-7.85, -8.29, 15.33], [-14.14, -5.09, 15.37], [-9.42, -5.67, 16.24], [-9.42, -7.63, 16.27], [-9.42, -10.17, 18.1], [-9.42, -8.21, 18.13], [-7.85, -7.63, 19.0], [-7.85, -5.74, 19.04], [-7.85, -8.29, 20.77], [-14.14, -5.09, 20.81], [-9.42, -5.67, 21.68], [-9.42, -7.63, 21.71], [-6.28, 5.08, 23.55], [-9.42, -8.22, 23.56], [-7.87, -7.62, 24.44], [-7.88, -5.74, 24.42], [-7.88, -8.31, 26.27], [-14.11, -5.12, 26.31], [-9.35, -5.67, 27.08], [-9.46, -7.57, 27.16], [-4.91, -4.15, 53.07], [-11.93, -2.92, 53.03], [-8.94, -5.36, 53.15], [-12.81, -6.68, 53.22], [-8.19, -1.75, 52.91], [-8.03, -7.58, 52.92], [-11.21, -5.08, 52.9], [-3.32, -2.47, 52.69], [-2.58, 1.34, 52.66], [-7.22, -3.85, 52.73], [-10.44, -1.21, 52.74], [-5.68, 3.85, 52.67], [-6.55, -0.03, 52.72], [-1.71, -0.8, 53.02], [-4.98, 1.61, 52.15], [-8.34, 0.98, 51.68], [-5.19, -1.56, 51.67], [-10.2, -7.62, 51.71], [-14.15, -4.44, 51.61], [-6.89, -6.09, 51.51], [-11.09, -4.99, 50.5], [-7.43, -3.55, 50.29], [-10.15, -1.35, 50.37], [-5.97, 3.58, 50.24], [-2.82, 1.06, 50.25], [-3.29, -2.41, 49.96], [-6.52, 0.03, 49.85], [-1.71, -0.77, 49.41], [-5.7, -2.18, 49.41], [-10.39, -7.18, 49.41], [-13.46, -4.71, 49.41], [-8.91, 0.43, 49.4], [-6.47, -5.96, 49.31], [-4.92, 1.7, 49.38], [-9.66, -3.45, 49.44], [-9.31, -9.12, 48.52], [-4.98, -4.44, 48.47], [-12.22, -2.98, 48.45], [-8.68, -5.82, 48.51], [-12.53, -6.66, 48.44], [-1.86, -1.03, 47.12], [-9.4, -3.25, 47.09], [-8.45, 0.37, 47.11], [-5.71, -1.87, 47.06], [-5.09, 1.43, 47.05], [-4.83, -4.24, 46.17], [-7.94, -1.7, 46.19], [-9.53, -9.31, 46.18], [-8.79, -5.51, 46.13], [-3.98, -0.46, 46.13], [-7.22, 2.13, 46.14], [-11.84, -3.02, 46.12], [-12.74, -6.85, 46.11], [-7.91, -7.67, 45.68], [-11.13, -5.21, 45.6], [-5.48, 3.95, 45.49], [-2.3, 1.35, 45.47], [-7.05, -4.08, 45.3], [-10.58, -1.22, 45.25], [-3.39, -2.72, 45.16], [-7.86, -1.57, 43.88], [-4.2, -0.21, 43.75], [-6.94, 2.0, 43.79], [-12.05, -3.16, 43.56], [-8.95, -5.65, 43.57], [-9.54, -9.26, 43.45], [-12.76, -6.8, 43.37], [-7.93, -7.62, 42.93], [-2.45, 1.22, 42.92], [-7.27, -3.83, 42.92], [-10.32, -1.34, 42.91], [-5.69, 3.81, 42.93], [-3.3, -2.6, 42.85], [-11.14, -5.16, 42.87], [-6.42, -0.06, 42.87], [-6.17, -5.72, 42.0], [-1.84, -1.04, 41.95], [-9.07, 0.42, 41.93], [-5.54, -2.42, 42.0], [-9.38, -3.27, 41.92], [-8.14, -7.81, 40.61], [-6.26, 0.15, 40.57], [-5.31, 3.76, 40.6], [-2.57, 1.52, 40.54], [-11.37, -5.36, 40.53], [-1.68, -0.85, 39.65], [-4.79, 1.7, 39.67], [-6.39, -5.92, 39.66], [-5.65, -2.12, 39.62], [-10.27, -7.25, 39.61], [-13.5, -4.65, 39.62], [-8.7, 0.37, 39.6], [-9.6, -3.46, 39.6], [-4.77, -4.28, 39.16], [-7.99, -1.82, 39.09], [-11.76, -2.84, 38.98], [-8.58, -5.43, 38.96], [-3.91, -0.69, 38.78], [-7.44, 2.18, 38.73], [-9.68, -9.5, 38.65], [-4.71, 1.82, 37.36], [-10.48, -7.0, 37.23], [-13.23, -4.78, 37.28], [-8.91, 0.24, 37.04], [-5.81, -2.26, 37.06], [-6.39, -5.87, 36.93], [-9.62, -3.41, 36.86], [-4.79, -4.23, 36.42], [-8.73, -5.57, 36.4], [-4.12, -0.44, 36.4], [-7.17, 2.05, 36.39], [-11.97, -2.97, 36.41], [-9.59, -9.38, 36.34], [-8.0, -1.77, 36.35], [-12.7, -6.84, 36.36], [-3.02, -2.33, 35.48], [-8.12, -7.83, 35.44], [-5.93, 3.81, 35.41], [-2.4, 0.97, 35.48], [-6.24, 0.12, 35.41], [-5.0, -4.42, 34.09], [-11.59, -3.02, 34.08], [-8.85, -5.26, 34.02], [-12.54, -6.64, 34.06], [-8.23, -1.96, 34.01], [-7.97, -7.56, 33.13], [-11.05, -5.1, 33.06], [-3.27, -2.61, 33.18], [-2.43, 1.32, 33.14], [-7.16, -3.85, 33.03], [-10.34, -1.28, 33.17], [-5.59, 3.75, 33.11], [-6.32, -0.1, 33.1], [-1.84, -0.84, 32.56], [-4.71, 1.52, 32.81], [-8.31, 0.75, 32.37], [-5.4, -2.07, 32.41], [-10.06, -7.84, 32.05], [-13.66, -4.63, 32.41], [-6.38, -6.16, 32.12], [-10.72, -5.19, 30.77], [-7.2, -3.65, 30.67], [-9.52, -1.55, 31.05], [-5.92, 3.11, 30.88], [-3.41, 0.08, 28.97], [-3.22, -2.76, 30.09], [-6.33, -0.17, 29.03], [-1.73, -0.94, 30.19], [-5.52, -2.36, 29.59], [-10.19, -7.45, 29.65], [-13.53, -4.73, 30.08], [-8.39, 0.28, 30.06], [-6.25, -5.85, 29.78], [-4.92, 1.89, 29.2], [-9.57, -3.36, 29.57], [-9.38, -10.02, 29.02], [-10.39, -0.17, 28.88], [-12.11, -2.99, 29.8], [-8.65, -5.62, 29.02], [-12.36, -6.43, 29.09]], "largest_force_eV_per_A": 0.05}, "notes_on_the_results": {"warnings": ["The joined cell has rearranged, moving an atom of Zn in Zn₃P₂ by 2.0 Å, and another search could end elsewhere.", "The crystals have begun to react or mix, and the values include that. These atoms have lost at least half of their shortest bonds to their own crystal, and are bonded to the other: 1 Zn of Zn₃P₂ (from P to N)."]}, "run_times": ["structure search with the learned potential PET-MAD and D3 (384 atoms): 1,466 s on 16 vCPUs (AMD EPYC).", "r²SCAN+rVV10 potentials and edges of a bulk crystal in our DFT code, 2 runs (8 to 40 atoms): 5 to 21 s each on 16 vCPUs (AMD EPYC).", "HSE06 band edges of a bulk crystal in our DFT code (8 atoms): 7 s on 16 vCPUs (AMD EPYC).", "HSE06 band edges of a bulk crystal in our DFT code (40 atoms): 12 s on 60 vCPUs (AMD EPYC).", "r²SCAN+rVV10 relaxation of a slab in our DFT code, 5 runs (160 to 384 atoms): 131 to 3,807 s each on 16 vCPUs (Intel Xeon).", "r²SCAN+rVV10 single point of a slab in our DFT code, 2 runs (384 atoms): 535 to 646 s each on 60 vCPUs (Intel Xeon).", "r²SCAN+rVV10 single point of a slab in our DFT code, 3 runs (160 to 224 atoms): 177 to 355 s each on 16 vCPUs (Intel Xeon)."]}